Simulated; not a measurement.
{"material": "P2₁/c La₂Si₂O₇(011) on Pnma YScO₃(100)", "family": "junctions of semiconductors and insulators", "design": {"substrate": "YScO3", "film": "La2Si2O7", "fit": 1}, "method": "One abrupt interface between two stoichiometric slabs in vacuum, at 0 K, with the film strained to the substrate. Indices are on the axes of each space group's standard setting. Each crystal was relaxed beforehand in r²SCAN+rVV10 in VASP. The learned potential PET-MAD ranked its faces and endings, and with D3 chose the arrangement, and but for magnetic metals and some other magnets set the film's thinning and inner displacements and each slab's far face, which DFT holds as they are. r²SCAN+rVV10 in our DFT code (PAW, 480 eV, dipole correction) relaxed up to 6 Å on each side of the interface, and the same atoms of each slab alone, for up to three pairs of endings. The values are those of the pair with the highest work of separation less the cost of its two cuts, which is the potential's less what the bare slabs gain in DFT. Band edges are those of the unstrained bulk crystals in HSE06, plus any spin–orbit shift from r²SCAN in VASP, lined up by the atoms' potentials in each slab's middle, and followed to the interface along any field there.", "check_against_measurements": {"summary": "The valence offsets were compared with published measurements on 103 pairs, whatever face was measured, and the conduction offsets on 40, many of them derived from measured gaps. They were 0.91 and 0.93 eV off (root mean square). Half of the valence offsets were within 0.38 eV, but 19 missed by over 1 eV, and the worst by 3.9 eV. Sorted afterwards, those with a face that is said to be made neutral by a partly filled plane, or with a warning of a field, did no better than predicting no change, and those with a gap of over 6 eV were about 1.2 eV off. The work and the dipole are unchecked. About a fifth of the library was added after this comparison: most of its magnets, ordered alloys and semimetals, every crystal of over 24 atoms, and those with Pr, Nd or a noble gas.", "properties": {"valence offset": {"bar": "missed, with a mean error in a change of 0.92 eV, against a bar of 0.35 and 1.76 for predicting no change", "least_change_taken_as_resolved": "0.95 eV"}, "conduction offset": {"bar": "missed, with a mean error in a change of 0.70 eV, against a bar of 0.35 and 1.42 for predicting no change", "least_change_taken_as_resolved": "0.95 eV"}}}, "warnings": ["Only those faces of La₂Si₂O₇ that have small cells were tried, so it may have one of lower energy.", "Nothing tests how far the two crystals would react in time, or whether this interface could be grown. Other faces, endings or oxygen contents can give very different values."], "caution": "Some of these results are doubtful; see the notes after them.", "substrate": {"formula": "YScO3", "space_group": "Pnma", "lattice_lengths_A": [5.715, 7.888, 5.417], "face": "(100)", "cells_in_the_ending": 1, "outer_planes_before_relaxing": "O₂, YO at 0.8 Å, Sc₂ at 1.1 Å, YO at 1.4 Å", "on_the_relaxed_bare_face": "each element's outermost atom lies at a depth of 0.0 Å for O, 0.7 Å for Y and 0.9 Å for Sc", "hse06_gap_eV": 6.3, "r2scan_rvv10_gap_without_spin_orbit_coupling_eV": 5.03, "spin_orbit_coupling_included": true, "bare_ionisation_energy_eV": 7.09, "bare_electron_affinity_eV": 0.79}, "film": {"formula": "La2Si2O7", "space_group": "P2_1/c", "lattice_lengths_A": [5.424, 8.746, 14.177], "face": "(011)", "cells_in_the_ending": 1, "outer_planes_before_relaxing": "La, La at 0.4 Å, O₂ at 0.9 Å, O₃ at 1.4 Å (the cut goes through a plane of La₂O, and leaves it partly filled, with La)", "on_the_relaxed_bare_face": "each element's outermost atom lies at a depth of 0.0 Å for La, 0.2 Å for O and 1.2 Å for Si", "note": "The lattice lengths are the unstrained crystal's, and the bare levels the strained film's.", "hse06_gap_eV": 6.95, "r2scan_rvv10_gap_without_spin_orbit_coupling_eV": 5.57, "spin_orbit_coupling_included": true, "bare_ionisation_energy_eV": 5.19, "bare_electron_affinity_eV": -1.76}, "fit": "1 cell of La₂Si₂O₇(011) on 2 of YScO₃(100), with [100] along [001], in 85.5 Å² and 272 atoms; the film is strained by +0.2% and −0.4% in the plane and +0.1% along its normal", "values": {"valence_offset_eV": -0.11, "conduction_offset_eV": 0.53, "work_of_separation_J_per_m2": 1.08, "shortest_distance_across_A": 2.18, "interface_dipole_eV": -2.01, "alignment": "between types I and II, as the two valence edges are nearly level"}, "standard_errors": {}, "definitions": {"valence_offset_eV": "The film's valence edge less the substrate's.", "conduction_offset_eV": "The film's conduction edge less the substrate's.", "work_of_separation_J_per_m2": "The energy to part the interface into two relaxed slabs, with the film still strained.", "shortest_distance_across_A": "The shortest distance between an atom of the substrate and one of the film.", "interface_dipole_eV": "How far joining raises the film's levels against the substrate's, from where a common vacuum level puts them."}, "search": ["the learned potential PET-MAD, with D3's dispersion, relaxed 32 placings, and has a work of separation of 1.19 J/m² for this one", "YScO₃ ends, before relaxing and in one cell of its face, in O₂, YO at 0.8 Å, Sc₂ at 1.1 Å, YO at 1.4 Å", "La₂Si₂O₇ ends, before relaxing and in one cell of its face, in La, La at 0.4 Å, O₂ at 0.9 Å, O₃ at 1.4 Å (the cut goes through a plane of La₂O, and leaves it partly filled, with La)"], "other_endings": [], "bonding": "shortest distance across 2.18 Å (O–Sc, the film's atom first); contacts within 1.17 times their covalent radii and 0.7 Å of both atoms' shortest: O–Sc 1.2 per nm² at 2.18 Å, O–Y 3.5 per nm² at 2.31–2.71 Å, La–O 4.7 per nm² at 2.33–2.91 Å", "structure": {"cell_A": [[5.417, 0.0, 0.0], [0.0, 15.777, 0.0], [0.0, 0.0, 56.0]], "symbols": "O O Y O Sc Sc O Y O O O O Y O Sc Sc O Y O O O O Y O Sc Sc O Y O O O O Y O Sc Sc O Y O O O O Y O Sc Sc O Y O O O O Y O Sc Sc O Y O O O O Y O Sc Sc O Y O O O O Y O Sc Sc O Y O O O O Y O Sc Sc O Y O O O O Y O Sc Sc O Y O O O O Y O Sc Sc O Y O O O O Y O Sc Sc O Y O O O O Y O Sc Sc O Y O O O O Y O Sc Sc O Y O O La La O O O O O La O Si O O Si O Si Si O O O La O O O O La O O O Si Si O Si O O Si O La O O O O O La La La La O O O O O La O Si O O Si O Si Si O O O La O O O O La O O O Si Si O Si O O Si O La O O O O O La La La La O O O O O La O Si O O Si O Si Si O O O La O O O O La O O O Si Si O Si O O Si O La O O O O O La La", "substrate_atoms": 140, "positions_from_the_learned_potential_A": [[3.43, 3.81, 7.22], [3.43, 0.14, 7.22], [2.8, 5.92, 7.89], [0.57, 1.97, 7.67], [5.25, 0.12, 8.08], [5.25, 3.83, 8.07], [4.91, 5.92, 8.23], [2.65, 1.98, 8.23], [1.57, 4.49, 9.17], [1.57, 7.35, 9.17], [4.4, 3.44, 9.82], [4.4, 0.51, 9.82], [0.15, 5.92, 10.49], [1.99, 1.97, 10.5], [2.67, 0.02, 10.86], [2.67, 3.92, 10.86], [3.39, 5.92, 11.11], [5.3, 1.97, 11.25], [1.04, 4.48, 12.0], [1.05, 7.35, 12.0], [3.73, 3.41, 12.62], [3.73, 0.53, 12.62], [2.61, 5.92, 13.35], [0.7, 1.97, 13.39], [0.0, 0.0, 13.72], [0.0, 3.94, 13.72], [4.71, 5.92, 14.04], [2.81, 1.97, 14.08], [1.68, 4.48, 14.82], [1.68, 7.36, 14.82], [4.39, 3.41, 15.47], [4.39, 0.53, 15.47], [0.1, 5.92, 16.21], [2.01, 1.97, 16.25], [2.71, 0.0, 16.57], [2.71, 3.94, 16.57], [3.41, 5.92, 16.9], [5.31, 1.97, 16.94], [1.03, 4.48, 17.68], [1.03, 7.36, 17.68], [3.73, 3.41, 18.33], [3.73, 0.53, 18.33], [2.61, 5.92, 19.07], [0.7, 1.97, 19.11], [0.0, 0.0, 19.43], [0.0, 3.94, 19.43], [4.71, 5.92, 19.76], [2.81, 1.97, 19.8], [1.68, 4.48, 20.53], [1.68, 7.36, 20.53], [4.4, 3.42, 21.19], [4.35, 0.51, 21.15], [0.11, 5.95, 21.88], [2.04, 1.99, 22.0], [2.69, 15.75, 22.31], [2.75, 3.97, 22.29], [3.43, 5.93, 22.65], [5.31, 1.9, 22.61], [1.06, 4.57, 23.35], [0.99, 7.47, 23.3], [3.75, 3.46, 24.1], [3.76, 0.56, 24.01], [2.73, 5.94, 24.89], [0.63, 2.02, 24.76], [5.41, 15.72, 25.08], [0.12, 4.07, 24.98], [4.8, 5.93, 25.48], [2.67, 1.94, 25.38], [1.8, 4.28, 26.12], [1.98, 7.86, 25.84], [3.43, 11.7, 7.22], [3.43, 8.03, 7.22], [2.8, 13.81, 7.89], [0.57, 9.86, 7.67], [5.25, 8.0, 8.08], [5.25, 11.72, 8.07], [4.91, 13.81, 8.23], [2.65, 9.86, 8.23], [1.57, 12.38, 9.17], [1.57, 15.23, 9.17], [4.4, 11.32, 9.82], [4.4, 8.39, 9.82], [0.15, 13.81, 10.49], [1.99, 9.86, 10.5], [2.67, 7.91, 10.86], [2.67, 11.81, 10.86], [3.39, 13.81, 11.11], [5.3, 9.86, 11.25], [1.04, 12.37, 12.0], [1.05, 15.24, 12.0], [3.73, 11.3, 12.62], [3.73, 8.42, 12.62], [2.61, 13.8, 13.35], [0.7, 9.86, 13.39], [0.0, 7.89, 13.72], [0.0, 11.83, 13.72], [4.71, 13.8, 14.04], [2.81, 9.86, 14.08], [1.68, 12.36, 14.82], [1.68, 15.24, 14.82], [4.39, 11.3, 15.47], [4.39, 8.42, 15.47], [0.1, 13.8, 16.21], [2.01, 9.86, 16.25], [2.71, 7.89, 16.57], [2.71, 11.83, 16.57], [3.41, 13.8, 16.9], [5.31, 9.86, 16.94], [1.03, 12.36, 17.68], [1.03, 15.24, 17.68], [3.73, 11.3, 18.33], [3.73, 8.42, 18.33], [2.61, 13.8, 19.07], [0.7, 9.86, 19.11], [0.0, 7.89, 19.43], [0.0, 11.83, 19.43], [4.71, 13.8, 19.76], [2.81, 9.86, 19.8], [1.68, 12.36, 20.53], [1.68, 15.24, 20.53], [4.38, 11.29, 21.16], [4.36, 8.45, 21.14], [0.09, 13.8, 21.92], [2.02, 9.87, 22.02], [2.73, 7.89, 22.29], [2.73, 11.84, 22.3], [3.39, 13.8, 22.7], [5.27, 9.85, 22.6], [1.04, 12.32, 23.38], [0.91, 15.34, 23.28], [3.91, 11.29, 23.96], [3.9, 8.43, 23.92], [2.73, 13.67, 24.97], [5.41, 9.83, 25.63], [0.14, 7.76, 25.07], [0.16, 11.9, 25.13], [4.83, 13.77, 25.49], [3.13, 9.81, 25.53], [1.99, 11.78, 25.95], [1.81, 15.46, 26.01], [3.61, 7.61, 48.78], [3.44, 13.62, 48.58], [5.16, 5.96, 48.56], [2.4, 5.71, 48.21], [1.13, 13.96, 48.34], [3.81, 15.6, 47.95], [1.83, 8.75, 48.14], [3.83, 3.75, 47.57], [4.88, 12.17, 47.36], [0.94, 5.75, 47.47], [4.73, 8.87, 47.26], [2.23, 11.96, 47.29], [0.9, 12.89, 47.16], [2.45, 1.88, 46.9], [0.87, 8.57, 46.84], [3.68, 0.85, 46.71], [0.59, 4.37, 46.74], [4.96, 1.84, 46.59], [0.95, 6.99, 46.4], [3.6, 10.64, 45.92], [0.93, 13.49, 45.62], [1.36, 9.48, 45.61], [3.23, 4.1, 45.48], [3.56, 15.72, 45.35], [1.04, 2.77, 44.99], [3.81, 6.4, 44.41], [5.06, 11.57, 44.24], [4.05, 9.05, 44.14], [0.87, 12.63, 44.24], [3.62, 4.82, 44.09], [2.23, 11.77, 43.97], [3.63, 0.4, 43.81], [2.4, 1.43, 43.46], [4.97, 4.21, 43.42], [3.81, 7.65, 43.41], [5.0, 1.18, 43.39], [0.97, 9.59, 43.26], [2.38, 4.5, 43.1], [0.55, 13.51, 42.93], [3.35, 14.93, 42.83], [2.45, 7.74, 42.51], [5.04, 7.57, 42.3], [3.73, 12.63, 42.13], [1.05, 15.54, 41.97], [3.69, 2.77, 41.68], [1.0, 5.69, 41.52], [5.12, 10.73, 41.35], [2.28, 10.57, 41.13], [1.39, 3.38, 40.81], [4.18, 4.8, 40.72], [2.35, 13.81, 40.55], [3.77, 8.72, 40.39], [5.15, 1.35, 40.25], [0.92, 10.66, 40.24], [5.18, 14.1, 40.23], [2.34, 1.1, 40.19], [1.11, 2.13, 39.84], [2.46, 6.55, 39.71], [1.12, 13.51, 39.54], [3.82, 5.7, 39.43], [0.61, 9.32, 39.41], [5.07, 6.72, 39.32], [0.94, 11.93, 39.23], [3.72, 15.43, 38.74], [1.11, 2.57, 38.28], [1.51, 14.3, 38.19], [3.24, 8.86, 38.17], [3.66, 4.81, 38.08], [1.04, 7.73, 37.62], [3.82, 11.23, 37.12], [5.1, 0.66, 37.03], [4.15, 13.84, 36.94], [0.94, 1.68, 36.92], [3.64, 9.64, 36.82], [2.3, 0.83, 36.64], [3.66, 5.24, 36.52], [2.43, 6.28, 36.17], [5.0, 9.05, 36.13], [3.84, 12.49, 36.12], [5.03, 6.03, 36.1], [1.0, 14.44, 35.97], [2.41, 9.35, 35.81], [0.57, 2.58, 35.64], [3.38, 4.0, 35.54], [2.48, 12.58, 35.22], [5.06, 12.42, 35.01], [3.76, 1.69, 34.84], [1.08, 4.61, 34.68], [3.71, 7.62, 34.39], [1.03, 10.53, 34.23], [5.14, 15.58, 34.06], [2.31, 15.41, 33.84], [1.41, 8.22, 33.52], [4.21, 9.65, 33.43], [2.38, 2.88, 33.26], [3.8, 13.56, 33.1], [5.18, 6.2, 32.96], [0.95, 15.49, 32.96], [5.33, 3.24, 32.69], [2.34, 5.94, 32.89], [1.12, 6.99, 32.55], [2.49, 11.34, 32.37], [1.27, 2.55, 32.1], [3.86, 10.49, 32.09], [0.67, 14.08, 32.27], [5.05, 11.59, 32.09], [0.99, 0.94, 31.9], [3.77, 4.6, 31.4], [1.11, 7.56, 31.05], [1.88, 3.11, 30.71], [3.24, 13.99, 30.94], [3.83, 9.61, 30.71], [1.09, 12.54, 30.44], [3.56, 0.32, 29.3], [5.35, 5.4, 29.96], [4.74, 2.7, 28.91], [1.04, 6.59, 29.75], [3.69, 14.42, 29.46], [2.43, 5.73, 29.62], [3.67, 10.32, 29.2], [2.22, 10.99, 29.26], [5.22, 14.1, 29.13], [3.9, 1.54, 28.24], [4.99, 11.21, 29.02], [1.29, 3.97, 28.52], [2.55, 13.87, 28.48], [0.69, 7.41, 28.45], [3.58, 9.39, 27.85], [2.44, 2.0, 27.69], [4.64, 0.9, 26.92], [0.9, 9.52, 27.91], [1.2, 15.68, 28.22]], "relaxed_positions_A": [[3.43, 3.81, 7.22], [3.43, 0.14, 7.22], [2.8, 5.92, 7.89], [0.57, 1.97, 7.67], [5.25, 0.12, 8.08], [5.25, 3.83, 8.07], [4.91, 5.92, 8.23], [2.65, 1.98, 8.23], [1.57, 4.49, 9.17], [1.57, 7.35, 9.17], [4.4, 3.44, 9.82], [4.4, 0.51, 9.82], [0.15, 5.92, 10.49], [1.99, 1.97, 10.5], [2.67, 0.02, 10.86], [2.67, 3.92, 10.86], [3.39, 5.92, 11.11], [5.3, 1.97, 11.25], [1.04, 4.48, 12.0], [1.05, 7.35, 12.0], [3.73, 3.41, 12.62], [3.73, 0.53, 12.62], [2.61, 5.92, 13.35], [0.7, 1.97, 13.39], [0.0, 0.0, 13.72], [0.0, 3.94, 13.72], [4.71, 5.92, 14.04], [2.81, 1.97, 14.08], [1.68, 4.48, 14.82], [1.68, 7.36, 14.82], [4.39, 3.41, 15.47], [4.39, 0.53, 15.47], [0.1, 5.92, 16.21], [2.01, 1.97, 16.25], [2.71, 0.0, 16.57], [2.71, 3.94, 16.57], [3.41, 5.92, 16.9], [5.31, 1.97, 16.94], [1.03, 4.48, 17.68], [1.03, 7.36, 17.68], [3.73, 3.41, 18.33], [3.73, 0.53, 18.33], [2.61, 5.92, 19.07], [0.7, 1.97, 19.11], [0.0, 0.0, 19.43], [0.0, 3.94, 19.43], [4.71, 5.92, 19.76], [2.81, 1.97, 19.8], [1.68, 4.48, 20.53], [1.68, 7.36, 20.53], [4.4, 3.42, 21.18], [4.34, 0.51, 21.15], [0.12, 5.95, 21.88], [2.03, 1.99, 21.99], [2.69, 15.75, 22.31], [2.75, 3.96, 22.3], [3.43, 5.93, 22.65], [5.3, 1.9, 22.61], [1.06, 4.57, 23.35], [0.99, 7.47, 23.3], [3.76, 3.46, 24.08], [3.76, 0.57, 24.0], [2.73, 5.93, 24.9], [0.63, 2.02, 24.75], [5.41, 15.73, 25.08], [0.13, 4.06, 24.98], [4.8, 5.92, 25.46], [2.67, 1.95, 25.39], [1.81, 4.25, 26.11], [1.99, 7.84, 25.83], [3.43, 11.7, 7.22], [3.43, 8.03, 7.22], [2.8, 13.81, 7.89], [0.57, 9.86, 7.67], [5.25, 8.0, 8.08], [5.25, 11.72, 8.07], [4.91, 13.81, 8.23], [2.65, 9.86, 8.23], [1.57, 12.38, 9.17], [1.57, 15.23, 9.17], [4.4, 11.32, 9.82], [4.4, 8.39, 9.82], [0.15, 13.81, 10.49], [1.99, 9.86, 10.5], [2.67, 7.91, 10.86], [2.67, 11.81, 10.86], [3.39, 13.81, 11.11], [5.3, 9.86, 11.25], [1.04, 12.37, 12.0], [1.05, 15.24, 12.0], [3.73, 11.3, 12.62], [3.73, 8.42, 12.62], [2.61, 13.8, 13.35], [0.7, 9.86, 13.39], [0.0, 7.89, 13.72], [0.0, 11.83, 13.72], [4.71, 13.8, 14.04], [2.81, 9.86, 14.08], [1.68, 12.36, 14.82], [1.68, 15.24, 14.82], [4.39, 11.3, 15.47], [4.39, 8.42, 15.47], [0.1, 13.8, 16.21], [2.01, 9.86, 16.25], [2.71, 7.89, 16.57], [2.71, 11.83, 16.57], [3.41, 13.8, 16.9], [5.31, 9.86, 16.94], [1.03, 12.36, 17.68], [1.03, 15.24, 17.68], [3.73, 11.3, 18.33], [3.73, 8.42, 18.33], [2.61, 13.8, 19.07], [0.7, 9.86, 19.11], [0.0, 7.89, 19.43], [0.0, 11.83, 19.43], [4.71, 13.8, 19.76], [2.81, 9.86, 19.8], [1.68, 12.36, 20.53], [1.68, 15.24, 20.53], [4.38, 11.29, 21.16], [4.37, 8.45, 21.13], [0.08, 13.79, 21.92], [2.02, 9.87, 22.02], [2.74, 7.89, 22.3], [2.73, 11.84, 22.31], [3.39, 13.8, 22.71], [5.27, 9.85, 22.61], [1.03, 12.31, 23.38], [0.9, 15.35, 23.27], [3.91, 11.28, 23.96], [3.91, 8.43, 23.92], [2.73, 13.67, 24.99], [5.43, 9.82, 25.62], [0.15, 7.75, 25.09], [0.16, 11.9, 25.14], [4.83, 13.76, 25.47], [3.13, 9.8, 25.54], [2.0, 11.77, 25.94], [1.82, 15.48, 25.98], [3.61, 7.63, 48.8], [3.45, 13.64, 48.6], [5.16, 5.98, 48.58], [2.4, 5.73, 48.23], [1.13, 13.98, 48.36], [3.81, 15.62, 47.97], [1.83, 8.77, 48.16], [3.83, 3.77, 47.59], [4.88, 12.19, 47.38], [0.95, 5.77, 47.49], [4.73, 8.89, 47.28], [2.23, 11.98, 47.31], [0.9, 12.91, 47.18], [2.45, 1.9, 46.92], [0.87, 8.59, 46.86], [3.69, 0.87, 46.73], [0.59, 4.39, 46.76], [4.96, 1.87, 46.61], [0.96, 7.01, 46.42], [3.6, 10.66, 45.93], [0.93, 13.51, 45.63], [1.36, 9.5, 45.62], [3.23, 4.12, 45.5], [3.57, 15.74, 45.37], [1.05, 2.79, 45.01], [3.82, 6.42, 44.43], [5.06, 11.59, 44.26], [4.06, 9.07, 44.16], [0.87, 12.65, 44.26], [3.62, 4.84, 44.11], [2.24, 11.79, 43.99], [3.63, 0.42, 43.83], [2.4, 1.45, 43.48], [4.97, 4.23, 43.44], [3.82, 7.67, 43.43], [5.0, 1.2, 43.41], [0.97, 9.61, 43.28], [2.38, 4.52, 43.12], [0.55, 13.53, 42.95], [3.36, 14.95, 42.85], [2.45, 7.76, 42.53], [5.04, 7.59, 42.32], [3.73, 12.65, 42.15], [1.05, 15.56, 41.99], [3.69, 2.79, 41.7], [1.0, 5.71, 41.54], [5.12, 10.75, 41.37], [2.29, 10.59, 41.15], [1.39, 3.4, 40.83], [4.19, 4.82, 40.74], [2.36, 13.83, 40.57], [3.77, 8.74, 40.41], [5.16, 1.37, 40.27], [0.92, 10.68, 40.26], [5.18, 14.12, 40.25], [2.34, 1.12, 40.2], [1.11, 2.15, 39.85], [2.46, 6.57, 39.73], [1.12, 13.53, 39.56], [3.82, 5.72, 39.45], [0.61, 9.34, 39.43], [5.07, 6.74, 39.34], [0.94, 11.95, 39.25], [3.72, 15.45, 38.76], [1.11, 2.59, 38.29], [1.51, 14.32, 38.21], [3.25, 8.88, 38.18], [3.66, 4.83, 38.1], [1.04, 7.75, 37.64], [3.83, 11.25, 37.14], [5.11, 0.68, 37.05], [4.15, 13.86, 36.96], [0.94, 1.7, 36.94], [3.64, 9.66, 36.84], [2.3, 0.85, 36.66], [3.66, 5.27, 36.54], [2.43, 6.3, 36.19], [5.0, 9.07, 36.15], [3.84, 12.52, 36.14], [5.03, 6.05, 36.12], [1.0, 14.46, 35.99], [2.41, 9.37, 35.83], [0.58, 2.6, 35.66], [3.38, 4.02, 35.56], [2.48, 12.6, 35.24], [5.07, 12.44, 35.03], [3.76, 1.71, 34.86], [1.08, 4.63, 34.7], [3.72, 7.64, 34.41], [1.03, 10.55, 34.25], [5.15, 15.6, 34.08], [2.32, 15.43, 33.86], [1.42, 8.24, 33.54], [4.21, 9.67, 33.45], [2.39, 2.9, 33.28], [3.8, 13.58, 33.12], [5.18, 6.22, 32.98], [0.96, 15.51, 32.98], [5.34, 3.26, 32.69], [2.35, 5.96, 32.9], [1.13, 7.02, 32.57], [2.49, 11.36, 32.37], [1.28, 2.57, 32.12], [3.86, 10.51, 32.11], [0.67, 14.1, 32.27], [5.05, 11.61, 32.11], [0.99, 0.96, 31.92], [3.78, 4.64, 31.45], [1.11, 7.58, 31.06], [1.9, 3.12, 30.73], [3.25, 13.96, 30.92], [3.84, 9.61, 30.73], [1.09, 12.54, 30.47], [3.58, 0.32, 29.31], [5.36, 5.41, 29.96], [4.79, 2.68, 28.87], [1.05, 6.6, 29.76], [3.71, 14.41, 29.45], [2.44, 5.75, 29.62], [3.67, 10.32, 29.22], [2.22, 10.98, 29.26], [5.24, 14.1, 29.12], [3.92, 1.53, 28.23], [4.99, 11.21, 29.03], [1.33, 3.98, 28.56], [2.57, 13.88, 28.44], [0.69, 7.44, 28.45], [3.59, 9.4, 27.85], [2.46, 2.0, 27.7], [4.63, 0.85, 26.92], [0.9, 9.55, 27.92], [1.21, 15.67, 28.22]], "largest_force_eV_per_A": 0.061}, "notes_on_the_results": {"warnings": ["Alone, the slab of La₂Si₂O₇ has states deep in its gap, as a face that isn't fully reconstructed does. Its bare levels, the dipole and the work may therefore be far from a real surface's, and so may the line-up where the crystals hardly bond.", "The joined cell has rearranged, moving an atom of La in La₂Si₂O₇ by 1.3 Å, and another search could end elsewhere."]}, "run_times": ["structure search with the learned potential PET-MAD and D3 (272 atoms): 795 s on 16 vCPUs (Intel Xeon).", "r²SCAN+rVV10 potentials and edges of a bulk crystal in our DFT code, 2 runs (20 to 44 atoms): 11 to 13 s each on 16 vCPUs (AMD EPYC).", "HSE06 band edges of a bulk crystal in our DFT code, 2 runs (20 to 44 atoms): 14 to 19 s each on 60 vCPUs (AMD EPYC).", "r²SCAN+rVV10 relaxation of a slab in our DFT code, 3 runs (132 to 272 atoms): 209 to 3,011 s each on 16 vCPUs (AMD EPYC).", "r²SCAN+rVV10 single point of a slab in our DFT code, 3 runs (132 to 272 atoms): 101 to 365 s each on 16 vCPUs (AMD EPYC)."]}